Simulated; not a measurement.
{"formula": "Ti4Ir2O", "space_group": "Fd-3m", "property": "plasma frequency and Fermi velocity", "method": {"name": "r²SCAN", "program": "The DFT code and BoltzTraP2 26.3.1", "known_error": "In our tests on 28 metals, its plasma frequencies missed the measured ones by 13% in the median and were mostly too high, most of all in the magnets Fe and FeSn, at 1.7 and 2.6 times the measured."}, "notes": ["BoltzTraP2 interpolated the bands from 328 irreducible k-points. The sums over the Fermi surface are at 300 K, without spin–orbit coupling. The plasma frequency is Drude's, unscreened. All electrons are taken to have one mean free path λ, which isn't calculated. Correlations that make electrons heavier are left out.", "These are the figures of the magnetic order that is given, and can change much with that order."], "caution": "The crystal's structure or ground state is in some doubt; see the notes after the results.", "structure": {"origin_choice": 2, "cell": {"a": 11.614}, "sites": [["Ti", "16c", 0, 0, 0], ["Ti", "48f", 0.442, 0.125, 0.125], ["Ir", "32e", 0.2161, 0.2161, 0.2161], ["O", "16d", 0.5, 0.5, 0.5]], "relaxed_in": "r²SCAN", "starting_structure": "a guess, made by putting other elements into another crystal's structure, and relaxing or resizing it with learned potentials"}, "values": {"plasma_frequency_eV": 1.92, "rms_fermi_velocity_1e5_m_per_s": 1.57, "resistivity_times_mean_free_path_1e-16_ohm_m2": 24.6, "spin_polarisation_of_current_percent": 10}, "ground_state": {"method": "r²SCAN", "program": "dft", "energy_above_hull_meV_per_atom": 0, "magnetic_order": "ferromagnetic", "kind_of_order_is_decided_in_this_method": false}, "notes_on_the_results": {"notes": ["The mean plasma frequency is 1.43 eV for the majority spin and 1.29 eV for the minority spin, which add in squares. In these sums the two spins have 0.29 and 0.51 states per eV and atom, with root-mean-square velocities of 1.92 and 1.32 × 10⁵ m/s. With one relaxation time, the current's spin polarisation is 10%, in favour of the majority spin.", "The remaining notes are on the crystal's structure and ground state.", "The magnetic order is undecided, since the lowest states are too close to rank with confidence. DFT often gives a metal weak moments that the real one lacks, so this one's may not be real."]}, "run_times": {"this_property": ["r²SCAN single point with band energies, 10 runs (28 atoms, 6×6×6 k-mesh, spin-polarised): from 26 s (bands at 16 k-points) to 2.5 min (bands at 320 k-points) on 16 vCPUs (AMD EPYC), summing to 16 min.", "BoltzTraP2, band interpolation and Boltzmann transport, 5 runs (28 atoms): from 4 s (29 bands, 29 irreducible k-points) to 13 s (29 bands, 328 irreducible k-points) on 4 vCPUs (AMD EPYC), summing to 34 s.", "Together these used 4.4 vCPU-hours."]}}